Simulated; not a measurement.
{"material": "I4/mmm TiAl₃(001) on C2/m Ga₂O₃(100)", "family": "metals on semiconductors and insulators", "design": {"substrate": "Ga2O3", "film": "TiAl3", "fit": 1}, "method": "One abrupt interface between two stoichiometric slabs in vacuum, at 0 K, with the film strained to the substrate. Indices are on the axes of each space group's standard setting. Each crystal was relaxed beforehand in r²SCAN+rVV10 in VASP. The learned potential PET-MAD ranked its faces and endings, and with D3 chose the arrangement, and but for magnetic metals and some other magnets set the film's thinning and inner displacements and each slab's far face, which DFT holds as they are. r²SCAN+rVV10 in our DFT code (PAW, 480 eV, dipole correction) relaxed up to 6 Å on each side of the interface, and the same atoms of each slab alone, for up to three pairs of endings. The values are those of the pair with the highest work of separation less the cost of its two cuts, which is the potential's less what the bare slabs gain in DFT. Band edges are those of the unstrained bulk crystals in HSE06, plus any spin–orbit shift from r²SCAN in VASP, lined up by the atoms' potentials in each slab's middle, and followed to the interface along any field there.", "check_against_measurements": {"summary": "The barriers were compared with published measurements on 249 pairs, whatever face was measured and with a pair's two barriers related by its measured gap, and were 0.45 eV off for electrons and 0.53 for holes (root mean square), with the largest misses on wide gaps. Their differences between two substrates under one metal beat predicting none, though for electrons only narrowly without the gaps of over 5 eV, but those between two metals on one substrate didn't: they were 0.44 eV off against 0.38, though 70% of those measured at 0.2 eV or more had the right sign. The works were compared with those of 62 pairs, mostly from liquid drops on ceramics or glass and then raised by 28% (the median by which the solid metals' calculated surface energies exceed their liquids' measured surface tensions), and were 0.76 J/m² too high on average, most of all on nitrides, SiC and diamond, and their differences were worse than predicting none (1.04 against 0.54 J/m²). The dipole is unchecked. Where two metals' barriers were calculated to differ by 0.65 eV or more, the measured difference was typically a third of that, so a ranking of metals is the calculation's, and may not hold in real contacts. The 25 electron barriers that were calculated at 0.6 eV or less, with 1.5 eV or more for holes, were 0.5 eV too low on average. About a fifth of the library was added after this comparison: most of its magnets, ordered alloys and semimetals, every crystal of over 24 atoms, and those with Pr, Nd or a noble gas. Eleven electron barriers with those metals, seven of them Cr's, were then 0.77 eV off, or 0.43 without Cr on BN, which was 2.2 eV too low. Three more were stopped unfinished.", "properties": {"electron barrier": {"bar": "missed, with an error in a change of substrate of 0.63 eV, against a bar of 0.40 and 1.31 for predicting no change", "least_change_taken_as_resolved": "0.65 eV"}, "hole barrier": {"bar": "missed, with an error in a change of substrate of 0.80 eV, against a bar of 0.40 and 1.71 for predicting no change", "least_change_taken_as_resolved": "0.8 eV"}}, "failed": {"a barrier's change between two metals on one substrate": "an error of 0.44 eV, against a bar of 0.40 and 0.38 for predicting no change", "work of separation": "an error in a change of 1.04 J/m², against a bar of 0.45 and 0.54 for predicting no change"}}, "known_limit": "Against measurements of liquid metals on crystals with a gap, this method's works of separation did worse than predicting no change. They are those of ideal, clean faces, and can be many times the measured ones, above all on diamond, SiC and nitrides. Our DFT code often warns that a k-mesh, which is shifted off Γ, lacks the crystal's symmetry. For 107 bulk crystals with that warning, the HSE06 gaps were within 0.1 eV of VASP's. Its effect on the slabs is untested.", "warnings": ["Nothing tests how far the two crystals would react in time, or whether this interface could be grown. Other faces, endings or oxygen contents can give very different values."], "caution": "Some of these results are doubtful; see the notes after them.", "substrate": {"formula": "Ga2O3", "space_group": "C2/m", "lattice_lengths_A": [12.235, 3.04, 5.807], "face": "(100)", "cells_in_the_ending": 1, "outer_planes_before_relaxing": "GaO₂, Ga at 1.0 Å, O₂ at 2.1 Å", "on_the_relaxed_bare_face": "each element's outermost atom lies at a depth of 0.0 Å for O and 0.3 Å for Ga", "hse06_gap_eV": 4.17, "r2scan_rvv10_gap_without_spin_orbit_coupling_eV": 2.97, "spin_orbit_coupling_included": true, "bare_ionisation_energy_eV": 8.14, "bare_electron_affinity_eV": 3.97}, "film": {"formula": "TiAl3", "space_group": "I4/mmm", "lattice_lengths_A": [3.816, 3.816, 8.548], "face": "(001)", "cells_in_the_ending": 1, "outer_planes_before_relaxing": "TiAl, Al₂ at 2.1 Å", "on_the_relaxed_bare_face": "each element's outermost atom lies at a depth of 0.0 Å for Al and 0.1 Å for Ti", "note": "The lattice lengths are the unstrained crystal's, and the bare levels the strained film's.", "bare_work_function_eV": 4.41}, "fit": "5 cells of TiAl₃(001) on 4 of Ga₂O₃(100), with [2-10] along [021], in 70.6 Å² and 220 atoms; the film is strained by +0.8% and −3.8% in the plane and +0.7% along its normal", "values": {"electron_barrier_eV": 0.09, "hole_barrier_eV": 4.07, "work_of_separation_J_per_m2": 1.2, "shortest_distance_across_A": 1.94, "interface_dipole_eV": 0.35}, "standard_errors": {"electron_barrier_eV": 0.2, "hole_barrier_eV": 0.2, "interface_dipole_eV": 0.2}, "definitions": {"electron_barrier_eV": "The substrate's conduction edge less the Fermi level.", "hole_barrier_eV": "The Fermi level less the substrate's valence edge.", "work_of_separation_J_per_m2": "The energy to part the interface into two relaxed slabs, with the film still strained.", "shortest_distance_across_A": "The shortest distance between an atom of the substrate and one of the film.", "interface_dipole_eV": "How far joining raises the film's levels against the substrate's, from where a common vacuum level puts them.", "standard_errors": "Rough allowances for tied endings, a field in a slab, charge in r²SCAN's bands or a semimetal's gap on the k-mesh. They aren't statistical, and leave out the method's own error."}, "search": ["the learned potential PET-MAD, with D3's dispersion, relaxed 32 placings of 2 pairs of endings, and has a work of separation of 1.26 J/m² for this one", "Ga₂O₃ ends, before relaxing and in one cell of its face, in GaO₂, Ga at 1.0 Å, O₂ at 2.1 Å", "TiAl₃ ends, before relaxing and in one cell of its face, in TiAl, Al₂ at 2.1 Å"], "other_endings": ["in the same DFT with TiAl₃ ending in Al₂, TiAl at 2.1 Å, which ranks 0.28 J/m² behind: electron barrier 0.14 eV, hole barrier 4.03 eV, dipole +0.12 eV and work of separation 0.95 J/m², with a bare work function of 4.23 eV for TiAl₃ and Al–O nearest across (its joined cell's furthest atom, of O, moved 0.90 Å; less sure, for charge in r²SCAN's own bands)"], "bonding": "shortest distance across 1.94 Å (Al–O, the film's atom first); contacts within 1.17 times their covalent radii and 0.7 Å of both atoms' shortest: Al–O 1.4 per nm² at 1.94 Å, Ti–O 7.1 per nm² at 2.00–2.26 Å, Ti–Ga 5.7 per nm² at 2.59–2.82 Å, Al–Ga 2.8 per nm² at 2.74–2.79 Å", "structure": {"cell_A": [[6.079, 5.807, 0.0], [-6.079, 5.807, 0.0], [0.0, 0.0, 48.0]], "symbols": "O O Ga Ga O O Ga Ga O O O O Ga Ga O O Ga Ga O O O O Ga Ga O O Ga Ga O O O O Ga Ga O O Ga Ga O O O O Ga Ga O O Ga Ga O O O O Ga Ga O O Ga Ga O O O O Ga Ga O O Ga Ga O O O O Ga Ga O O Ga Ga O O O O Ga Ga O O Ga Ga O O O O Ga Ga O O Ga Ga O O O O Ga Ga O O Ga Ga O O O O Ga Ga O O Ga Ga O O O O Ga Ga O O Ga Ga O O O O Ga Ga O O Ga Ga O O O O Ga Ga O O Ga Ga O O O O Ga Ga O O Ga Ga O O Al Al Ti Al Al Al Ti Al Al Al Ti Al Al Al Ti Al Al Al Ti Al Al Al Ti Al Al Al Ti Al Al Al Ti Al Al Al Ti Al Al Al Ti Al Al Al Ti Al Al Al Ti Al Al Al Ti Al Al Al Ti Al Al Al Ti Al", "substrate_atoms": 160, "positions_from_the_learned_potential_A": [[-1.52, 7.03, 6.65], [4.56, 4.52, 6.67], [3.04, 5.78, 6.93], [-1.52, 8.67, 7.53], [-3.04, 8.66, 8.59], [-3.04, 5.8, 8.82], [4.56, 5.77, 9.83], [-0.0, 8.76, 10.54], [-1.52, 9.96, 10.67], [-1.52, 7.38, 10.74], [-3.04, 8.56, 12.56], [-0.0, 5.95, 12.65], [-1.52, 7.16, 12.73], [3.04, 4.34, 13.54], [-1.52, 10.11, 14.58], [-1.52, 7.29, 14.66], [-3.04, 7.25, 15.7], [4.56, 4.43, 16.51], [3.04, 5.64, 16.59], [3.04, 3.03, 16.67], [-1.52, 10.01, 18.5], [-1.52, 7.41, 18.59], [-3.04, 8.62, 18.67], [4.56, 5.8, 19.48], [3.04, 5.76, 20.52], [3.04, 2.94, 20.6], [-1.52, 8.71, 21.64], [-0.0, 5.89, 22.45], [-1.52, 7.1, 22.53], [4.56, 4.49, 22.62], [3.05, 5.68, 24.47], [0.01, 8.85, 24.59], [-1.51, 10.08, 24.58], [-3.0, 7.24, 25.39], [-1.48, 7.23, 26.48], [4.54, 4.51, 26.53], [3.02, 4.18, 27.45], [-1.5, 7.25, 28.42], [-3.04, 8.42, 28.35], [-2.94, 5.83, 28.63], [-4.56, 7.03, 6.65], [1.52, 4.52, 6.67], [-0.0, 5.78, 6.93], [1.52, 2.87, 7.53], [-0.0, 2.85, 8.59], [-0.0, 11.61, 8.82], [1.52, 5.77, 9.83], [3.04, 2.96, 10.54], [1.52, 4.15, 10.67], [1.52, 1.57, 10.74], [0.0, 2.75, 12.56], [-3.04, 5.95, 12.65], [-4.56, 7.16, 12.73], [0.0, 4.34, 13.54], [1.52, 4.3, 14.58], [1.52, 1.48, 14.66], [0.0, 1.44, 15.7], [1.52, 4.43, 16.51], [0.0, 5.64, 16.59], [-0.0, 3.03, 16.67], [1.52, 4.21, 18.5], [1.52, 1.6, 18.59], [0.0, 2.81, 18.67], [1.52, 5.8, 19.48], [-0.0, 5.76, 20.52], [-0.0, 2.94, 20.6], [1.52, 2.9, 21.64], [-3.04, 5.89, 22.45], [-4.56, 7.1, 22.53], [1.52, 4.49, 22.62], [0.01, 5.66, 24.47], [3.06, 3.06, 24.57], [1.52, 4.25, 24.54], [-0.02, 1.43, 25.43], [-4.54, 7.18, 26.42], [1.52, 4.39, 26.45], [-0.02, 4.36, 27.4], [-4.5, 7.26, 28.33], [0.14, 2.88, 28.49], [0.19, 0.22, 28.61], [1.52, 7.03, 6.65], [-4.56, 4.52, 6.67], [-0.0, 11.58, 6.93], [1.52, 8.67, 7.53], [-0.0, 8.66, 8.59], [-0.0, 5.8, 8.82], [-4.56, 5.77, 9.83], [-3.04, 2.96, 10.54], [1.52, 9.96, 10.67], [1.52, 7.38, 10.74], [-0.0, 8.56, 12.56], [3.04, 5.95, 12.65], [1.52, 7.16, 12.73], [0.0, 10.15, 13.54], [1.52, 10.11, 14.58], [1.52, 7.29, 14.66], [-0.0, 7.25, 15.7], [-4.56, 4.43, 16.51], [0.0, 11.45, 16.59], [-0.0, 8.84, 16.67], [1.52, 10.01, 18.5], [1.52, 7.41, 18.59], [0.0, 8.62, 18.67], [-4.56, 5.8, 19.48], [-0.0, 11.56, 20.52], [-0.0, 8.75, 20.6], [1.52, 8.71, 21.64], [3.04, 5.89, 22.45], [1.52, 7.1, 22.53], [-4.56, 4.49, 22.62], [-0.01, 11.46, 24.47], [-3.06, 3.02, 24.59], [1.51, 10.06, 24.59], [0.06, 7.24, 25.45], [1.55, 7.2, 26.61], [1.47, 10.15, 26.58], [-0.04, 10.31, 27.58], [1.54, 6.94, 28.53], [-0.48, 8.96, 28.74], [-0.08, 5.87, 28.47], [4.56, 7.03, 6.65], [-1.52, 4.52, 6.67], [-3.04, 5.78, 6.93], [-1.52, 2.87, 7.53], [3.04, 8.66, 8.59], [3.04, 5.8, 8.82], [-1.52, 5.77, 9.83], [-0.0, 2.96, 10.54], [-1.52, 4.15, 10.67], [-1.52, 1.57, 10.74], [3.04, 8.56, 12.56], [-0.0, 0.14, 12.65], [4.56, 7.16, 12.73], [-3.04, 4.34, 13.54], [-1.52, 4.3, 14.58], [-1.52, 1.48, 14.66], [3.04, 7.25, 15.7], [-1.52, 4.43, 16.51], [-3.04, 5.64, 16.59], [-3.04, 3.03, 16.67], [-1.52, 4.21, 18.5], [-1.52, 1.6, 18.59], [3.04, 8.62, 18.67], [-1.52, 5.8, 19.48], [-3.04, 5.76, 20.52], [-3.04, 2.94, 20.6], [-1.52, 2.9, 21.64], [-0.0, 0.08, 22.45], [4.56, 7.1, 22.53], [-1.52, 4.49, 22.62], [-3.04, 5.64, 24.46], [-0.02, 3.04, 24.56], [-1.54, 4.24, 24.56], [3.06, 7.23, 25.5], [4.57, 7.24, 26.6], [-1.58, 4.36, 26.48], [-3.06, 4.34, 27.54], [-1.43, 1.72, 28.53], [-2.98, 2.85, 28.59], [2.61, 5.26, 28.91], [1.88, 6.27, 41.35], [-0.55, 5.11, 41.35], [1.28, 4.53, 39.28], [0.06, 6.85, 39.23], [-0.55, 5.11, 37.11], [1.88, 6.27, 37.13], [0.07, 6.86, 34.97], [1.28, 4.54, 35.0], [1.93, 6.27, 32.79], [-0.52, 5.16, 32.88], [-1.13, 9.09, 30.61], [0.13, 6.86, 30.87], [-0.55, 10.92, 41.35], [3.1, 3.95, 41.35], [-1.16, 9.17, 39.28], [3.71, 5.69, 39.23], [3.1, 3.95, 37.11], [-0.55, 10.92, 37.13], [3.7, 5.68, 34.96], [-1.16, 9.17, 35.0], [-0.59, 10.91, 32.84], [3.1, 3.98, 32.8], [2.57, 8.1, 30.65], [3.63, 5.65, 30.51], [0.67, 2.79, 41.35], [4.31, 7.43, 41.35], [0.06, 1.04, 39.28], [-1.16, 3.37, 39.23], [4.32, 7.43, 37.11], [0.67, 2.79, 37.13], [-1.15, 3.37, 34.97], [0.05, 1.04, 35.02], [0.66, 2.8, 32.88], [4.31, 7.4, 32.85], [-2.4, 5.73, 30.65], [-1.13, 3.41, 31.02], [-1.77, 7.43, 41.35], [-4.2, 6.27, 41.35], [-2.37, 5.69, 39.28], [-3.59, 8.01, 39.23], [-4.19, 6.27, 37.11], [-1.76, 7.43, 37.13], [-3.6, 8.03, 34.97], [-2.37, 5.7, 35.02], [-1.78, 7.44, 32.87], [-4.22, 6.27, 32.91], [1.24, 4.5, 30.57], [-3.65, 7.99, 30.97], [-2.98, 3.95, 41.35], [0.66, 8.6, 41.35], [2.49, 8.01, 39.28], [1.27, 10.34, 39.23], [0.67, 8.6, 37.11], [-2.98, 3.95, 37.13], [1.27, 10.32, 34.98], [2.5, 8.0, 35.01], [-2.97, 3.96, 32.88], [0.67, 8.57, 32.88], [-0.02, 0.99, 30.69], [1.26, 10.34, 31.02]], "relaxed_positions_A": [[-1.52, 7.03, 6.65], [4.56, 4.52, 6.67], [3.04, 5.78, 6.93], [-1.52, 8.67, 7.53], [-3.04, 8.66, 8.59], [-3.04, 5.8, 8.82], [4.56, 5.77, 9.83], [-0.0, 8.76, 10.54], [-1.52, 9.96, 10.67], [-1.52, 7.38, 10.74], [-3.04, 8.56, 12.56], [0.0, 5.95, 12.65], [-1.52, 7.16, 12.73], [3.04, 4.34, 13.54], [-1.52, 10.11, 14.58], [-1.52, 7.29, 14.66], [-3.04, 7.25, 15.7], [4.56, 4.43, 16.51], [3.04, 5.64, 16.59], [3.04, 3.03, 16.67], [-1.52, 10.01, 18.5], [-1.52, 7.41, 18.59], [-3.04, 8.62, 18.67], [4.56, 5.8, 19.48], [3.04, 5.76, 20.52], [3.04, 2.94, 20.6], [-1.52, 8.71, 21.64], [0.0, 5.89, 22.45], [-1.52, 7.1, 22.53], [4.56, 4.49, 22.62], [3.05, 5.69, 24.44], [0.0, 8.85, 24.55], [-1.51, 10.08, 24.6], [-3.0, 7.24, 25.44], [-1.47, 7.22, 26.48], [4.54, 4.51, 26.52], [3.02, 4.2, 27.46], [-1.5, 7.23, 28.46], [-3.01, 8.41, 28.29], [-2.96, 5.82, 28.62], [-4.56, 7.03, 6.65], [1.52, 4.52, 6.67], [-0.0, 5.78, 6.93], [1.52, 2.87, 7.53], [-0.0, 2.85, 8.59], [-0.0, 11.61, 8.82], [1.52, 5.77, 9.83], [3.04, 2.96, 10.54], [1.52, 4.15, 10.67], [1.52, 1.57, 10.74], [0.0, 2.75, 12.56], [-3.04, 5.95, 12.65], [-4.56, 7.16, 12.73], [0.0, 4.34, 13.54], [1.52, 4.3, 14.58], [1.52, 1.48, 14.66], [0.0, 1.44, 15.7], [1.52, 4.43, 16.51], [0.0, 5.64, 16.59], [0.0, 3.03, 16.67], [1.52, 4.21, 18.5], [1.52, 1.6, 18.59], [0.0, 2.81, 18.67], [1.52, 5.8, 19.48], [0.0, 5.76, 20.52], [0.0, 2.94, 20.6], [1.52, 2.9, 21.64], [-3.04, 5.89, 22.45], [-4.56, 7.1, 22.53], [1.52, 4.49, 22.62], [0.01, 5.67, 24.44], [3.06, 3.04, 24.55], [1.53, 4.24, 24.55], [-0.01, 1.43, 25.47], [-4.54, 7.17, 26.45], [1.54, 4.42, 26.42], [-0.02, 4.39, 27.36], [-4.49, 7.27, 28.43], [0.14, 2.92, 28.43], [0.15, 0.23, 28.6], [1.52, 7.03, 6.65], [-4.56, 4.52, 6.67], [-0.0, 11.58, 6.93], [1.52, 8.67, 7.53], [-0.0, 8.66, 8.59], [-0.0, 5.8, 8.82], [-4.56, 5.77, 9.83], [-3.04, 2.96, 10.54], [1.52, 9.96, 10.67], [1.52, 7.38, 10.74], [0.0, 8.56, 12.56], [3.04, 5.95, 12.65], [1.52, 7.16, 12.73], [0.0, 10.15, 13.54], [1.52, 10.11, 14.58], [1.52, 7.29, 14.66], [0.0, 7.25, 15.7], [-4.56, 4.43, 16.51], [0.0, 11.45, 16.59], [0.0, 8.84, 16.67], [1.52, 10.01, 18.5], [1.52, 7.41, 18.59], [0.0, 8.62, 18.67], [-4.56, 5.8, 19.48], [0.0, 11.56, 20.52], [0.0, 8.75, 20.6], [1.52, 8.71, 21.64], [3.04, 5.89, 22.45], [1.52, 7.1, 22.53], [-4.56, 4.49, 22.62], [-0.01, 11.48, 24.45], [-3.07, 3.02, 24.56], [1.51, 10.06, 24.61], [0.05, 7.24, 25.46], [1.54, 7.2, 26.59], [1.45, 10.17, 26.54], [-0.04, 10.31, 27.59], [1.52, 6.98, 28.54], [-0.4, 8.93, 28.73], [-0.06, 5.86, 28.44], [4.56, 7.03, 6.65], [-1.52, 4.52, 6.67], [-3.04, 5.78, 6.93], [-1.52, 2.87, 7.53], [3.04, 8.66, 8.59], [3.04, 5.8, 8.82], [-1.52, 5.77, 9.83], [-0.0, 2.96, 10.54], [-1.52, 4.15, 10.67], [-1.52, 1.57, 10.74], [3.04, 8.56, 12.56], [0.0, 0.14, 12.65], [4.56, 7.16, 12.73], [-3.04, 4.34, 13.54], [-1.52, 4.3, 14.58], [-1.52, 1.48, 14.66], [3.04, 7.25, 15.7], [-1.52, 4.43, 16.51], [-3.04, 5.64, 16.59], [-3.04, 3.03, 16.67], [-1.52, 4.21, 18.5], [-1.52, 1.6, 18.59], [3.04, 8.62, 18.67], [-1.52, 5.8, 19.48], [-3.04, 5.76, 20.52], [-3.04, 2.94, 20.6], [-1.52, 2.9, 21.64], [0.0, 0.08, 22.45], [4.56, 7.1, 22.53], [-1.52, 4.49, 22.62], [-3.05, 5.65, 24.44], [-0.01, 3.03, 24.55], [-1.54, 4.23, 24.56], [3.06, 7.24, 25.51], [4.57, 7.26, 26.59], [-1.59, 4.38, 26.45], [-3.08, 4.36, 27.52], [-1.44, 1.79, 28.56], [-3.05, 2.85, 28.51], [2.58, 5.23, 28.94], [1.89, 6.25, 41.37], [-0.55, 5.09, 41.37], [1.28, 4.51, 39.3], [0.06, 6.83, 39.25], [-0.54, 5.09, 37.13], [1.89, 6.25, 37.15], [0.08, 6.83, 35.01], [1.29, 4.52, 35.03], [1.93, 6.23, 32.83], [-0.53, 5.13, 32.93], [-1.12, 9.02, 30.59], [0.11, 6.83, 30.95], [-0.54, 10.9, 41.37], [3.1, 3.93, 41.37], [-1.15, 9.15, 39.3], [3.71, 5.67, 39.25], [3.11, 3.93, 37.13], [-0.54, 10.9, 37.15], [3.71, 5.66, 34.98], [-1.15, 9.15, 35.02], [-0.59, 10.87, 32.86], [3.1, 3.94, 32.86], [2.59, 8.06, 30.64], [3.64, 5.6, 30.53], [0.67, 2.77, 41.37], [4.32, 7.41, 41.37], [0.07, 1.02, 39.3], [-1.15, 3.35, 39.25], [4.32, 7.41, 37.13], [0.67, 2.77, 37.15], [-1.14, 3.35, 34.99], [0.06, 1.01, 35.03], [0.67, 2.78, 32.9], [4.31, 7.36, 32.87], [-2.39, 5.75, 30.66], [-1.14, 3.39, 31.02], [-1.76, 7.41, 41.37], [-4.19, 6.25, 41.37], [-2.37, 5.67, 39.3], [-3.58, 7.99, 39.25], [-4.19, 6.25, 37.13], [-1.76, 7.41, 37.15], [-3.59, 8.01, 34.99], [-2.37, 5.68, 35.04], [-1.78, 7.42, 32.91], [-4.21, 6.27, 32.94], [1.22, 4.5, 30.53], [-3.68, 7.98, 30.95], [-2.98, 3.93, 41.37], [0.67, 8.57, 41.37], [2.5, 7.99, 39.3], [1.28, 10.31, 39.25], [0.68, 8.57, 37.13], [-2.97, 3.93, 37.15], [1.28, 10.31, 35.01], [2.51, 7.99, 35.02], [-2.95, 3.94, 32.91], [0.69, 8.54, 32.93], [-0.01, 0.96, 30.69], [1.28, 10.31, 31.07]], "largest_force_eV_per_A": 0.044}, "notes_on_the_results": {"warnings": ["The Fermi level has reached r²SCAN's own conduction band, whose carriers hold it back, so the barriers are less sure. The edges are read just behind the relaxed atoms."]}, "run_times": ["structure search with the learned potential PET-MAD and D3 (220 atoms): 744 s on 16 vCPUs (AMD EPYC).", "r²SCAN+rVV10 potentials and edges of a bulk crystal in our DFT code (10 atoms): 6 s on 16 vCPUs (AMD EPYC).", "HSE06 band edges of a bulk crystal in our DFT code (10 atoms): 10 s on 16 vCPUs (AMD EPYC).", "r²SCAN+rVV10 relaxation of a slab in our DFT code, 5 runs (60 to 220 atoms): 42 to 704 s each on 16 vCPUs (Intel Xeon).", "r²SCAN+rVV10 single point of a slab in our DFT code, 2 runs (220 atoms): 235 to 283 s each on 60 vCPUs (AMD EPYC).", "r²SCAN+rVV10 single point of a slab in our DFT code, 3 runs (60 to 160 atoms): 34 to 533 s each on 16 vCPUs (Intel Xeon)."]}